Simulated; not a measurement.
{"material": "I4/mcm TlSe(211) on Fddd Sc₂Te₃(001)", "family": "junctions of semiconductors and insulators", "design": {"substrate": "Sc2Te3", "film": "TlSe", "fit": 1}, "method": "One abrupt interface between two stoichiometric slabs in vacuum, at 0 K, with the film strained to the substrate. Indices are on the axes of each space group's standard setting. Each crystal was relaxed beforehand in r²SCAN+rVV10 in VASP. The learned potential PET-MAD ranked its faces and endings, and with D3 chose the arrangement, and but for magnetic metals and some other magnets set the film's thinning and inner displacements and each slab's far face, which DFT holds as they are. r²SCAN+rVV10 in our DFT code (PAW, 480 eV, dipole correction) relaxed up to 6 Å on each side of the interface, and the same atoms of each slab alone, for up to three pairs of endings. The values are those of the pair with the highest work of separation less the cost of its two cuts, which is the potential's less what the bare slabs gain in DFT. Band edges are those of the unstrained bulk crystals in HSE06, plus any spin–orbit shift from r²SCAN in VASP, lined up by the atoms' potentials in each slab's middle, and followed to the interface along any field there.", "check_against_measurements": {"summary": "The valence offsets were compared with published measurements on 103 pairs, whatever face was measured, and the conduction offsets on 40, many of them derived from measured gaps. They were 0.91 and 0.93 eV off (root mean square). Half of the valence offsets were within 0.38 eV, but 19 missed by over 1 eV, and the worst by 3.9 eV. Sorted afterwards, those with a face that is said to be made neutral by a partly filled plane, or with a warning of a field, did no better than predicting no change, and those with a gap of over 6 eV were about 1.2 eV off. The work and the dipole are unchecked. About a fifth of the library was added after this comparison: most of its magnets, ordered alloys and semimetals, every crystal of over 24 atoms, and those with Pr, Nd or a noble gas.", "properties": {"valence offset": {"bar": "missed, with a mean error in a change of 0.92 eV, against a bar of 0.35 and 1.76 for predicting no change", "least_change_taken_as_resolved": "0.95 eV"}, "conduction offset": {"bar": "missed, with a mean error in a change of 0.70 eV, against a bar of 0.35 and 1.42 for predicting no change", "least_change_taken_as_resolved": "0.95 eV"}}}, "warnings": ["Spin–orbit coupling may close or invert TlSe's gap, which these edges don't allow for, so they may be out by a few tenths of an eV.", "Nothing tests how far the two crystals would react in time, or whether this interface could be grown. Other faces, endings or oxygen contents can give very different values."], "caution": "Some of these results are doubtful; see the notes after them.", "substrate": {"formula": "Sc2Te3", "space_group": "Fddd", "lattice_lengths_A": [8.261, 11.688, 24.725], "face": "(001)", "cells_in_the_ending": 1, "outer_planes_before_relaxing": "ScTe₂, Sc₂Te₂ at 2.1 Å", "on_the_relaxed_bare_face": "each element's outermost atom lies at a depth of 0.0 Å for Te and 0.5 Å for Sc", "hse06_gap_eV": 0.33, "r2scan_rvv10_gap_without_spin_orbit_coupling_eV": 0.25, "spin_orbit_coupling_included": true, "bare_ionisation_energy_eV": 4.74, "bare_electron_affinity_eV": 4.41}, "film": {"formula": "TlSe", "space_group": "I4/mcm", "lattice_lengths_A": [8.043, 8.043, 7.039], "face": "(211)", "cells_in_the_ending": 1, "outer_planes_before_relaxing": "Tl₂Se, Se₂ at 0.8 Å, Tl₂Se at 1.5 Å", "on_the_relaxed_bare_face": "each element's outermost atom lies at a depth of 0.0 Å for Tl and 0.1 Å for Se", "note": "The lattice lengths are the unstrained crystal's, and the bare levels the strained film's.", "hse06_gap_eV": 0.52, "r2scan_rvv10_gap_without_spin_orbit_coupling_eV": 0.17, "spin_orbit_coupling_included": true, "bare_ionisation_energy_eV": 4.98, "bare_electron_affinity_eV": 4.45}, "fit": "2 cells of TlSe(211) on 3 of Sc₂Te₃(001), with [11-3] along [010], in 144.8 Å² and 232 atoms; the film is strained by +4.6% and −2.6% in the plane and −0.2% along its normal", "values": {"valence_offset_eV": -0.18, "conduction_offset_eV": 0.01, "work_of_separation_J_per_m2": 0.51, "shortest_distance_across_A": 2.63, "interface_dipole_eV": 0.06, "alignment": "between types I and II, as the two conduction edges are nearly level"}, "standard_errors": {}, "definitions": {"valence_offset_eV": "The film's valence edge less the substrate's.", "conduction_offset_eV": "The film's conduction edge less the substrate's.", "work_of_separation_J_per_m2": "The energy to part the interface into two relaxed slabs, with the film still strained.", "shortest_distance_across_A": "The shortest distance between an atom of the substrate and one of the film.", "interface_dipole_eV": "How far joining raises the film's levels against the substrate's, from where a common vacuum level puts them."}, "search": ["the learned potential PET-MAD, with D3's dispersion, relaxed 32 placings, and has a work of separation of 0.53 J/m² for this one", "Sc₂Te₃ ends, before relaxing and in one cell of its face, in ScTe₂, Sc₂Te₂ at 2.1 Å", "TlSe ends, before relaxing and in one cell of its face, in Tl₂Se, Se₂ at 0.8 Å, Tl₂Se at 1.5 Å"], "other_endings": [], "bonding": "shortest distance across 2.63 Å (Se–Sc, the film's atom first); contacts within 1.17 times their covalent radii and 0.7 Å of both atoms' shortest: Se–Sc 3.5 per nm² at 2.63–2.77 Å, Tl–Te 2.1 per nm² at 2.95–3.22 Å", "structure": {"cell_A": [[9.545, 6.746, 0.0], [-11.924, 6.746, 0.0], [0.0, 0.0, 60.48]], "symbols": "Te Te Sc Sc Te Te Sc Sc Te Te Te Te Sc Sc Te Te Sc Sc Te Te Te Te Sc Sc Te Te Sc Sc Te Te Te Te Sc Sc Te Te Sc Sc Te Te Te Te Sc Sc Te Te Sc Sc Te Te Te Te Sc Sc Te Te Sc Sc Te Te Te Te Sc Sc Te Te Sc Sc Te Te Te Te Sc Sc Te Te Sc Sc Te Te Te Te Sc Sc Te Te Sc Sc Te Te Te Te Sc Sc Te Te Sc Sc Te Te Te Te Sc Sc Te Te Sc Sc Te Te Te Te Sc Sc Te Te Sc Sc Te Te Tl Tl Se Se Se Se Tl Tl Tl Tl Se Se Se Se Tl Tl Tl Tl Se Se Se Se Tl Tl Tl Tl Se Se Se Se Tl Tl Tl Tl Se Se Se Se Tl Tl Tl Tl Se Se Se Se Tl Tl Tl Tl Se Se Se Se Tl Tl Tl Tl Se Se Se Se Tl Tl Tl Tl Se Se Se Se Tl Tl Tl Tl Se Se Se Se Tl Tl Tl Tl Se Se Se Se Tl Tl Tl Tl Se Se Se Se Tl Tl Tl Tl Se Se Se Se Tl Tl Tl Tl Se Se Se Se Tl Tl", "substrate_atoms": 120, "positions_from_the_learned_potential_A": [[-7.29, 4.97, 7.42], [-2.24, 8.52, 7.43], [0.01, 10.12, 7.97], [-1.19, 6.75, 9.47], [1.26, 8.33, 9.68], [-1.25, 11.91, 9.68], [-3.57, 10.12, 9.47], [0.01, 10.12, 11.67], [-2.37, 8.45, 11.6], [-7.16, 5.04, 11.6], [-1.19, 11.8, 13.67], [1.2, 8.43, 13.67], [-3.57, 10.12, 13.7], [0.0, 10.12, 15.72], [-7.17, 5.08, 15.73], [-2.36, 8.41, 15.73], [-2.38, 13.49, 15.74], [-3.57, 10.12, 17.76], [1.2, 8.43, 17.79], [-1.19, 11.81, 17.79], [-2.38, 8.43, 19.86], [-7.15, 5.06, 19.86], [-4.77, 6.75, 19.88], [-5.96, 3.37, 21.9], [-1.17, 11.78, 21.91], [1.18, 8.46, 21.91], [-8.35, 6.75, 21.92], [-0.0, 0.0, 23.94], [-7.15, 5.06, 23.97], [-2.38, 8.43, 23.97], [1.18, 8.42, 25.99], [-1.16, 11.77, 25.94], [-8.32, 6.74, 26.1], [2.35, 6.74, 28.07], [-2.36, 8.36, 28.18], [-7.16, 5.04, 28.12], [-0.02, 10.15, 28.1], [-1.2, 6.52, 30.27], [-1.11, 11.87, 30.11], [1.05, 8.38, 30.04], [7.02, 4.97, 7.42], [-9.39, 8.52, 7.43], [4.77, 3.38, 7.97], [-8.35, 6.75, 9.47], [-5.9, 8.33, 9.68], [3.52, 5.17, 9.68], [1.19, 3.37, 9.47], [4.77, 3.38, 11.67], [2.4, 1.71, 11.6], [-4.77, 11.79, 11.6], [3.58, 5.06, 13.67], [-5.96, 8.43, 13.67], [1.19, 3.37, 13.7], [4.77, 3.37, 15.72], [7.14, 5.08, 15.73], [-9.52, 8.41, 15.73], [2.39, 6.75, 15.74], [1.19, 3.37, 17.76], [-5.96, 8.43, 17.79], [3.58, 5.06, 17.79], [2.39, 1.69, 19.86], [-4.77, 11.8, 19.86], [0.0, 0.0, 19.88], [-3.57, 10.12, 21.9], [3.6, 5.03, 21.91], [-5.98, 8.46, 21.91], [5.97, 6.75, 21.92], [2.39, 6.75, 23.94], [7.16, 5.06, 23.97], [-9.54, 8.43, 23.97], [-5.94, 8.4, 26.0], [3.59, 5.07, 25.95], [5.97, 6.74, 26.09], [-4.72, 6.64, 28.05], [2.4, 1.72, 28.05], [7.17, 5.08, 28.17], [4.75, 3.43, 28.01], [-8.31, 6.83, 30.27], [3.54, 5.02, 30.03], [-5.88, 8.48, 29.91], [-0.14, 4.97, 7.42], [4.92, 8.52, 7.43], [-2.38, 3.38, 7.97], [5.97, 6.75, 9.47], [-1.13, 1.58, 9.68], [-3.64, 5.17, 9.68], [-5.96, 3.37, 9.47], [-2.38, 3.38, 11.67], [4.79, 8.45, 11.6], [-0.0, 5.04, 11.6], [-3.58, 5.06, 13.67], [-1.19, 1.69, 13.67], [-5.96, 3.37, 13.7], [-2.38, 3.37, 15.72], [-0.02, 5.08, 15.73], [4.79, 8.41, 15.73], [-4.77, 6.75, 15.74], [-5.96, 3.37, 17.76], [-1.19, 1.69, 17.79], [-3.58, 5.06, 17.79], [4.77, 8.43, 19.86], [0.0, 5.06, 19.86], [2.39, 6.75, 19.88], [1.19, 3.37, 21.9], [-3.56, 5.03, 21.91], [-1.21, 1.71, 21.91], [-1.19, 6.75, 21.92], [-4.77, 6.75, 23.94], [0.0, 5.06, 23.97], [4.78, 8.43, 23.97], [-1.19, 1.65, 25.97], [-3.55, 5.03, 25.91], [-1.19, 6.75, 26.1], [-11.8, 6.7, 28.02], [4.74, 8.44, 28.11], [0.01, 4.97, 28.06], [-2.39, 3.4, 27.98], [5.78, 6.7, 30.16], [-3.63, 4.85, 30.04], [-1.29, 1.59, 29.95], [-1.97, 12.88, 53.06], [-3.95, 8.34, 52.51], [-6.49, 8.92, 52.93], [0.87, 11.62, 52.47], [4.11, 6.35, 52.55], [1.75, 2.36, 51.89], [6.8, 5.13, 51.58], [-6.76, 6.56, 51.73], [4.35, 3.37, 50.01], [6.08, 8.66, 49.9], [-2.39, 12.98, 49.75], [-4.49, 8.97, 49.32], [-7.5, 6.93, 49.12], [5.83, 6.31, 48.62], [1.53, 2.2, 48.39], [3.33, 7.28, 48.38], [-7.18, 4.27, 46.81], [-5.41, 9.31, 46.83], [4.01, 3.54, 46.58], [-9.99, 6.3, 46.14], [-3.54, 10.98, 45.87], [-5.61, 7.0, 45.43], [5.58, 6.27, 45.2], [-8.12, 7.98, 45.19], [2.84, 4.96, 43.61], [-10.89, 6.63, 43.63], [-7.44, 4.24, 43.38], [-5.93, 10.37, 42.95], [-9.03, 8.31, 42.68], [4.41, 7.7, 42.24], [-5.87, 6.97, 42.0], [-4.06, 12.05, 41.99], [-8.61, 5.66, 40.42], [5.09, 3.96, 40.44], [2.58, 4.94, 40.19], [-5.45, 4.32, 39.75], [6.96, 5.64, 39.48], [-7.04, 8.4, 39.04], [4.15, 7.67, 38.81], [2.38, 2.63, 38.8], [-4.63, 9.84, 37.27], [-6.2, 4.59, 37.16], [-8.72, 5.59, 37.11], [4.45, 4.96, 36.54], [-4.41, 6.34, 36.27], [-3.19, 12.4, 35.92], [-7.37, 8.44, 35.77], [6.19, 6.61, 35.56], [-10.05, 6.81, 34.3], [3.28, 4.79, 33.52], [-4.88, 9.8, 33.93], [-7.23, 5.82, 32.57], [5.42, 6.93, 32.8], [-9.16, 8.64, 31.98], [-3.46, 12.61, 32.66], [-5.23, 7.49, 32.61], [3.99, 9.5, 53.06], [2.01, 4.97, 52.51], [-0.53, 5.55, 52.93], [6.83, 8.25, 52.47], [-1.86, 9.72, 52.55], [-4.21, 5.73, 51.89], [0.83, 8.5, 51.58], [-0.8, 3.19, 51.73], [-1.61, 6.74, 50.01], [0.12, 12.03, 49.9], [3.57, 9.61, 49.75], [1.47, 5.6, 49.32], [-1.54, 3.56, 49.12], [-0.13, 9.68, 48.62], [-4.44, 5.57, 48.39], [-2.63, 10.66, 48.38], [-1.22, 0.89, 46.81], [0.55, 5.93, 46.83], [-1.95, 6.91, 46.58], [-4.03, 2.93, 46.14], [2.42, 7.61, 45.87], [0.35, 3.63, 45.43], [-0.38, 9.64, 45.2], [-2.16, 4.61, 45.19], [-3.12, 8.34, 43.61], [-4.93, 3.26, 43.63], [-1.47, 0.87, 43.38], [0.03, 7.0, 42.95], [-3.06, 4.94, 42.68], [-1.56, 11.07, 42.24], [0.1, 3.6, 42.0], [1.9, 8.68, 41.99], [-2.65, 2.29, 40.42], [-0.87, 7.33, 40.44], [-3.38, 8.31, 40.19], [0.51, 0.95, 39.75], [0.99, 9.01, 39.48], [-1.08, 5.03, 39.04], [-1.81, 11.04, 38.81], [-3.59, 6.0, 38.8], [1.49, 6.2, 37.29], [-0.51, 1.26, 37.23], [-3.01, 2.2, 36.88], [-1.47, 8.43, 36.59], [1.45, 2.9, 36.33], [3.02, 9.03, 35.85], [-1.3, 5.04, 35.34], [0.51, 10.0, 35.8], [-3.65, 3.2, 33.33], [-2.33, 8.99, 34.09], [0.35, 5.58, 32.18], [-0.95, 2.07, 33.94], [-0.28, 10.49, 33.3], [-2.65, 6.76, 32.63], [2.72, 9.48, 32.55], [0.37, 2.98, 31.89]], "relaxed_positions_A": [[-7.29, 4.97, 7.42], [-2.24, 8.52, 7.43], [0.01, 10.12, 7.97], [-1.19, 6.75, 9.47], [1.26, 8.33, 9.68], [-1.25, 11.91, 9.68], [-3.57, 10.12, 9.47], [0.01, 10.12, 11.67], [-2.37, 8.45, 11.6], [-7.16, 5.04, 11.6], [-1.19, 11.8, 13.67], [1.2, 8.43, 13.67], [-3.57, 10.12, 13.7], [0.0, 10.12, 15.72], [-7.17, 5.08, 15.73], [-2.36, 8.41, 15.73], [-2.38, 13.49, 15.74], [-3.57, 10.12, 17.76], [1.2, 8.43, 17.79], [-1.19, 11.81, 17.79], [-2.38, 8.43, 19.86], [-7.15, 5.06, 19.86], [-4.77, 6.75, 19.88], [-5.96, 3.37, 21.9], [-1.17, 11.78, 21.91], [1.18, 8.46, 21.91], [-8.35, 6.75, 21.92], [0.0, 0.0, 23.94], [-7.15, 5.06, 23.97], [-2.38, 8.43, 23.97], [1.17, 8.42, 26.0], [-1.16, 11.78, 25.96], [-8.32, 6.73, 26.09], [2.35, 6.74, 28.08], [-2.37, 8.36, 28.2], [-7.17, 5.04, 28.14], [-0.04, 10.14, 28.11], [-1.2, 6.53, 30.29], [-1.12, 11.87, 30.12], [1.06, 8.39, 30.05], [7.02, 4.97, 7.42], [-9.39, 8.52, 7.43], [4.77, 3.38, 7.97], [-8.35, 6.75, 9.47], [-5.9, 8.33, 9.68], [3.52, 5.17, 9.68], [1.19, 3.37, 9.47], [4.77, 3.38, 11.67], [2.4, 1.71, 11.6], [-4.77, 11.79, 11.6], [3.58, 5.06, 13.67], [-5.96, 8.43, 13.67], [1.19, 3.37, 13.7], [4.77, 3.37, 15.72], [7.14, 5.08, 15.73], [-9.52, 8.41, 15.73], [2.39, 6.75, 15.74], [1.19, 3.37, 17.76], [-5.96, 8.43, 17.79], [3.58, 5.06, 17.79], [2.39, 1.69, 19.86], [-4.77, 11.8, 19.86], [0.0, 0.0, 19.88], [-3.57, 10.12, 21.9], [3.6, 5.03, 21.91], [-5.98, 8.46, 21.91], [5.97, 6.75, 21.92], [2.39, 6.75, 23.94], [7.16, 5.06, 23.97], [-9.54, 8.43, 23.97], [-5.94, 8.4, 26.02], [3.58, 5.07, 25.98], [5.97, 6.74, 26.07], [-4.74, 6.65, 28.08], [2.41, 1.71, 28.08], [7.16, 5.09, 28.19], [4.77, 3.42, 28.04], [-8.3, 6.82, 30.29], [3.55, 5.03, 30.05], [-5.88, 8.49, 29.96], [-0.14, 4.97, 7.42], [4.92, 8.52, 7.43], [-2.38, 3.38, 7.97], [5.97, 6.75, 9.47], [-1.13, 1.58, 9.68], [-3.64, 5.17, 9.68], [-5.96, 3.37, 9.47], [-2.38, 3.38, 11.67], [4.79, 8.45, 11.6], [-0.0, 5.04, 11.6], [-3.58, 5.06, 13.67], [-1.19, 1.69, 13.67], [-5.96, 3.37, 13.7], [-2.38, 3.37, 15.72], [-0.02, 5.08, 15.73], [4.79, 8.41, 15.73], [-4.77, 6.75, 15.74], [-5.96, 3.37, 17.76], [-1.19, 1.69, 17.79], [-3.58, 5.06, 17.79], [4.77, 8.43, 19.86], [0.0, 5.06, 19.86], [2.39, 6.75, 19.88], [1.19, 3.37, 21.9], [-3.56, 5.03, 21.91], [-1.21, 1.71, 21.91], [-1.19, 6.75, 21.92], [-4.77, 6.75, 23.94], [0.0, 5.06, 23.97], [4.78, 8.43, 23.97], [-1.2, 1.65, 25.98], [-3.56, 5.04, 25.95], [-1.2, 6.74, 26.09], [-11.83, 6.71, 28.04], [4.72, 8.45, 28.11], [-0.0, 4.98, 28.08], [-2.4, 3.38, 28.01], [5.8, 6.76, 30.18], [-3.65, 4.85, 30.07], [-1.27, 1.61, 29.99], [-1.92, 12.87, 52.99], [-3.9, 8.33, 52.45], [-6.44, 8.91, 52.87], [0.92, 11.62, 52.41], [4.15, 6.34, 52.49], [1.8, 2.35, 51.83], [6.84, 5.12, 51.52], [-6.71, 6.55, 51.67], [4.4, 3.36, 49.95], [6.13, 8.65, 49.84], [-2.35, 12.97, 49.68], [-4.45, 8.97, 49.25], [-7.46, 6.92, 49.05], [5.88, 6.3, 48.56], [1.57, 2.19, 48.33], [3.38, 7.27, 48.32], [-7.13, 4.26, 46.74], [-5.36, 9.3, 46.76], [4.06, 3.53, 46.52], [-9.94, 6.29, 46.08], [-3.49, 10.98, 45.81], [-5.57, 6.99, 45.37], [5.63, 6.26, 45.14], [-8.07, 7.97, 45.13], [2.89, 4.95, 43.55], [-10.85, 6.62, 43.57], [-7.39, 4.23, 43.32], [-5.88, 10.36, 42.88], [-8.98, 8.3, 42.61], [4.45, 7.69, 42.17], [-5.82, 6.96, 41.94], [-4.02, 12.04, 41.93], [-8.56, 5.65, 40.35], [5.13, 3.95, 40.37], [2.63, 4.93, 40.13], [-5.41, 4.32, 39.69], [7.0, 5.63, 39.42], [-7.0, 8.39, 38.98], [4.2, 7.66, 38.74], [2.42, 2.62, 38.74], [-4.61, 9.82, 37.23], [-6.19, 4.59, 37.12], [-8.71, 5.6, 37.06], [4.45, 4.98, 36.55], [-4.38, 6.29, 36.19], [-3.16, 12.39, 35.88], [-7.37, 8.44, 35.7], [6.2, 6.62, 35.57], [-10.04, 6.77, 34.28], [3.34, 4.82, 33.51], [-4.91, 9.81, 33.93], [-7.25, 5.78, 32.6], [5.41, 7.03, 32.77], [-9.13, 8.65, 32.01], [-3.49, 12.67, 32.69], [-5.21, 7.42, 32.66], [4.04, 9.49, 52.99], [2.06, 4.96, 52.45], [-0.48, 5.54, 52.87], [6.88, 8.24, 52.41], [-1.81, 9.71, 52.49], [-4.16, 5.72, 51.83], [0.88, 8.49, 51.52], [-0.75, 3.18, 51.67], [-1.56, 6.73, 49.95], [0.17, 12.02, 49.84], [3.61, 9.6, 49.68], [1.51, 5.59, 49.25], [-1.49, 3.55, 49.05], [-0.08, 9.67, 48.56], [-4.39, 5.56, 48.33], [-2.59, 10.65, 48.32], [-1.17, 0.88, 46.74], [0.6, 5.93, 46.76], [-1.9, 6.9, 46.52], [-3.98, 2.92, 46.08], [2.47, 7.6, 45.81], [0.39, 3.62, 45.37], [-0.33, 9.64, 45.14], [-2.11, 4.6, 45.13], [-3.08, 8.33, 43.55], [-4.89, 3.25, 43.57], [-1.43, 0.86, 43.32], [0.08, 6.99, 42.88], [-3.02, 4.93, 42.61], [-1.51, 11.07, 42.17], [0.14, 3.59, 41.94], [1.95, 8.67, 41.93], [-2.6, 2.28, 40.35], [-0.83, 7.32, 40.37], [-3.33, 8.3, 40.13], [0.55, 0.94, 39.69], [1.04, 9.0, 39.42], [-1.03, 5.02, 38.98], [-1.76, 11.03, 38.74], [-3.54, 6.0, 38.74], [1.46, 6.22, 37.22], [-0.46, 1.27, 37.18], [-2.97, 2.23, 36.89], [-1.46, 8.41, 36.61], [1.49, 2.92, 36.26], [3.03, 9.0, 35.83], [-1.27, 5.01, 35.39], [0.51, 9.97, 35.77], [-3.67, 3.33, 33.5], [-2.36, 8.99, 34.12], [0.41, 5.65, 32.19], [-0.99, 2.13, 33.95], [-0.31, 10.47, 33.28], [-2.62, 6.74, 32.66], [2.73, 9.45, 32.59], [0.4, 3.03, 31.95]], "largest_force_eV_per_A": 0.022}, "notes_on_the_results": {"warnings": ["r²SCAN all but closes Sc₂Te₃'s gap, so its edges are less sure.", "The joined cell has next to no gap in r²SCAN, so the offsets depend on how the states there are filled.", "The joined cell has rearranged, moving an atom of Se in TlSe by 1.9 Å, and another search could end elsewhere."]}, "run_times": ["structure search with the learned potential PET-MAD and D3 (232 atoms): 392 s on 16 vCPUs (AMD EPYC).", "r²SCAN+rVV10 potentials and edges of a bulk crystal in our DFT code, 2 runs (8 to 20 atoms): 18 to 26 s each on 16 vCPUs (Intel Xeon).", "HSE06 band edges of a bulk crystal in our DFT code (20 atoms): 36 s on 60 vCPUs (AMD EPYC).", "HSE06 band edges of a bulk crystal in our DFT code (8 atoms): 10 s on 16 vCPUs (AMD EPYC).", "r²SCAN+rVV10 relaxation of a slab in our DFT code, 3 runs (112 to 232 atoms): 240 to 1,059 s each on 16 vCPUs (AMD EPYC, Intel Xeon).", "r²SCAN+rVV10 single point of a slab in our DFT code (232 atoms): 276 s on 60 vCPUs (AMD EPYC).", "r²SCAN+rVV10 single point of a slab in our DFT code, 2 runs (112 to 120 atoms): 89 to 133 s each on 16 vCPUs (AMD EPYC, Intel Xeon).", "r²SCAN+rVV10 single point of a slab in our DFT code, with no result as it stopped with an error, 2 runs: 347 to 655 s each on 16 vCPUs (Intel Xeon)."]}